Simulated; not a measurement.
{"formula": "Ta3Se4", "space_group": "C2/m", "property": "magnetic ground state among collinear orders", "method": {"name": "r²SCAN", "program": "dft", "known_error": "On metals with no moment on V to Ni or in an f shell in our tests, it told rightly whether a magnet has a net moment or is an antiferromagnet in 4 of 7, gave moments to 7 of 18 that have no magnetic order, and made weak magnets' moments several times too large. Its competing phases and elements may have used any of our builds. Put on one zero, their energies agreed within 0.13 meV per atom in nine of ten, but about one magnetic run in fifty ended in another state."}, "notes": ["The moments are spins alone, and a site's is that within a sphere whose radius is about 0.4 of its atom's shortest bond.", "A label such as Ta1 counts that element's sites, in the structure's order.", "The values with spin–orbit coupling rest on a further run, with no atom moved and the spins started along c. All the others leave it out.", "The magnetic orders were compared without spin–orbit coupling, which is strong on Ta, and can change which is lowest."], "caution": "Some of these results are doubtful; see the notes after them.", "structure": {"cell": {"a": 14.132, "b": 3.401, "c": 6.351, "beta": 114.28}, "sites": [["Ta", "2a", 0, 0, 0], ["Ta", "4i", 0.2563, 0, 0.3282], ["Se", "4i", 0.1018, 0, 0.4455], ["Se", "4i", 0.3615, 0, 0.0271]], "relaxed_in": "r²SCAN", "starting_structure": "a guess, made by putting other elements into another crystal's structure, and relaxing or resizing it with learned potentials"}, "values": {"magnetic_order": "antiferromagnetic", "kind_of_order_is_decided_in_this_method": true, "net_moment_μB_per_formula_unit": 0.0, "site_moments_μB": {"Ta1": [0.53, -0.53]}, "with_spin_orbit": {"sizes_of_spin_moments_μB": {"Ta": {"from": 0.01, "to": 0.51}}}, "without_it_on_the_same_k_points": {"sizes_of_spin_moments_μB": {"Ta": {"from": 0.01, "to": 0.55}}}, "list_of_orders": [{"order": "spins opposed in all of the Ta1–Ta1 pairs at 3.38 Å and half at 6.35 Å", "energy_meV_per_magnetic_atom": -20}, {"order": "the ground state's order (spins opposed in all of the Ta1–Ta1 pairs at 3.38 Å and none at 6.35 Å)", "energy_meV_per_magnetic_atom": -19.0}, {"order": "spins opposed in all of the Ta1–Ta1 pairs at 3.38 Å and all at 6.35 Å", "energy_meV_per_magnetic_atom": -18.3}, {"order": "no moments", "energy_meV_per_magnetic_atom": 0}]}, "ground_state": {"method": "r²SCAN", "program": "dft", "energy_above_hull_meV_per_atom": 75}, "notes_on_the_results": {"notes": ["By their coarse meshes of k-points, the list's energies can be several meV off.", "The crystal lies 75 meV per atom above another structure of this formula, one built by analogy with a form of Nb₃Se₄, in space group P6_3/m.", "Spins are opposed in all of the Ta1–Ta1 pairs at 3.40 Å. The spins form alternating (110) layers, 3.3 Å apart. Only some starts reach its moments, and DFT often gives such a metal moments that the real one lacks, so this one's may not be real.", "This is the lowest state found from ten collinear starts. The list's distances and energies, per magnetic atom, are from rougher runs with fewer k-points, on the structure relaxed from parallel spins. With the two compared states relaxed and with the full k-points, this state lies 26 meV per magnetic atom below the state without moments. The order that is lowest in the list ends 0.8 meV per magnetic atom above this one. The atoms that count as magnetic here are 1/3 of the Ta."]}}